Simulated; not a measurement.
{"formula": "Fr3LuF6", "space_group": "I4/m", "property": "Bader charges", "method": {"name": "r²SCAN, with Bader's analysis of the density", "program": "our DFT code", "known_error": "In our tests on over 100 crystals, our DFT code's and VASP's mean charges of an element differed by 0.01 e in the median, and by about 0.3 e at most, in perchlorates, where our DFT code's match a calculation with all the electrons."}, "notes": ["A Bader charge is not an oxidation state: in a salt it's usually smaller, and in an alloy it also counts how the atoms share the space.", "Our own script averages the atoms' charges, and gives any maximum of the density on a bond between two like atoms of a non-metal or metalloid to those atoms.", "The values leave out spin–orbit coupling.", "The remaining notes are on the crystal's structure and ground state.", "Rough estimates, from structures that learned potentials relaxed, put some other structures of this formula higher, and DFT didn't calculate them.", "Nearly all the compounds of Fr from which the hull is built are copies of like elements' compounds, so a missing competing phase is likelier than usual.", "r²SCAN puts Lu's filled 4f levels above fluorine's 2p band, so a fluoride's gap can be too narrow in r²SCAN. In our tests two Lu fluorides' gaps lay 1.2 to 1.3 eV under those with Y in place of Lu, against 0.2 to 0.3 in HSE06.", "The gap of a halide in r²SCAN is typically 25 to 35% too narrow, by our tests.", "With spin–orbit coupling a gap in r²SCAN is usually too narrow, so it needn't be nearer the real one than the gap without."], "values": {"mean_charges_e": {"Fr": 0.93, "Lu": 2.33, "F": -0.85}, "mean_basin_volumes_Å3": {"Fr": 41.2, "Lu": 11.8, "F": 18.0}}, "structure": {"cell": {"a": 6.91, "c": 10.197}, "sites": [["Fr", "2a", 0, 0, 0], ["Fr", "4d", 0, 0.5, 0.25], ["Lu", "2b", 0, 0, 0.5], ["F", "4e", 0, 0, 0.2899], ["F", "8h", 0.2208, 0.3679, 0]], "relaxed_in": "r²SCAN", "starting_structure": "a guess, made by putting other elements into another crystal's structure, with its cell estimated from like compounds, by learned potentials and a fit to DFT's volumes"}, "ground_state": {"method": "r²SCAN", "program": "our DFT code", "energy_above_hull_meV_per_atom": 0, "magnetic_order": "none"}, "run_times": {"this_property": ["Our DFT code, r²SCAN single point with Bader charges (10 atoms, 200 k-points): 47 s on 4 vCPUs (Intel Xeon)."]}}